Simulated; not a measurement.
{"material": "I4/mcm Hf₂Si(001) on Pnma PbBr₂(100)", "family": "metals on semiconductors and insulators", "design": {"substrate": "PbBr2", "film": "Hf2Si", "fit": 1}, "method": "One abrupt interface between two stoichiometric slabs in vacuum, at 0 K, with the film strained to the substrate. Indices are on the axes of each space group's standard setting. Each crystal was relaxed beforehand in r²SCAN+rVV10 in VASP. The learned potential PET-MAD ranked its faces and endings, and with D3 chose the arrangement, and but for magnetic metals and some other magnets set the film's thinning and inner displacements and each slab's far face, which DFT holds as they are. r²SCAN+rVV10 in our DFT code (PAW, 480 eV, dipole correction) relaxed up to 6 Å on each side of the interface, and the same atoms of each slab alone, for up to three pairs of endings. The values are those of the pair with the highest work of separation less the cost of its two cuts, which is the potential's less what the bare slabs gain in DFT. Band edges are those of the unstrained bulk crystals in HSE06, plus any spin–orbit shift, lined up by the atoms' potentials in each slab's middle, and followed to the interface along any field there. The spin–orbit shifts of PbBr₂ are HSE06's own, on that build. They're how far the whole zone's edges move, against the mean potential, when the coupling is turned on.", "check_against_measurements": {"summary": "The barriers were compared with published measurements on 249 pairs, whatever face was measured and with a pair's two barriers related by its measured gap, and were 0.45 eV off for electrons and 0.53 for holes (root mean square), with the largest misses on wide gaps. Their differences between two substrates under one metal beat predicting none, though for electrons only narrowly without the gaps of over 5 eV, but those between two metals on one substrate didn't: they were 0.44 eV off against 0.38, though 70% of those measured at 0.2 eV or more had the right sign. The works were compared with those of 62 pairs, mostly from liquid drops on ceramics or glass and then raised by 28% (the median by which the solid metals' calculated surface energies exceed their liquids' measured surface tensions), and were 0.76 J/m² too high on average, most of all on nitrides, SiC and diamond, and their differences were worse than predicting none (1.04 against 0.54 J/m²). The dipole is unchecked. Where two metals' barriers were calculated to differ by 0.65 eV or more, the measured difference was typically a third of that, so a ranking of metals is the calculation's, and may not hold in real contacts. The 25 electron barriers that were calculated at 0.6 eV or less, with 1.5 eV or more for holes, were 0.5 eV too low on average. About a fifth of the library was added after this comparison: most of its magnets, ordered alloys and semimetals, every crystal of over 24 atoms, and those with Pr, Nd or a noble gas. Eleven electron barriers with those metals, seven of them Cr's, were then 0.77 eV off, or 0.43 without Cr on BN, which was 2.2 eV too low. Three more were stopped unfinished.", "properties": {"electron barrier": {"bar": "missed, with an error in a change of substrate of 0.63 eV, against a bar of 0.40 and 1.31 for predicting no change", "least_change_taken_as_resolved": "0.65 eV"}, "hole barrier": {"bar": "missed, with an error in a change of substrate of 0.80 eV, against a bar of 0.40 and 1.71 for predicting no change", "least_change_taken_as_resolved": "0.8 eV"}}, "failed": {"a barrier's change between two metals on one substrate": "an error of 0.44 eV, against a bar of 0.40 and 0.38 for predicting no change", "work of separation": "an error in a change of 1.04 J/m², against a bar of 0.45 and 0.54 for predicting no change"}}, "known_limit": "Against measurements of liquid metals on crystals with a gap, this method's works of separation did worse than predicting no change. They are those of ideal, clean faces, and can be many times the measured ones, above all on diamond, SiC and nitrides.", "warnings": ["Nothing tests how far the two crystals would react in time, or whether this interface could be grown. Other faces, endings or oxygen contents can give very different values."], "caution": "Some of these results are doubtful; see the notes after them.", "substrate": {"formula": "PbBr2", "space_group": "Pnma", "lattice_lengths_A": [8.011, 4.732, 9.574], "face": "(100)", "cells_in_the_ending": 1, "outer_planes_before_relaxing": "Br, Br at 1.3 Å, Pb₂ at 2.1 Å (the cut goes through a plane of Br₂, and leaves it partly filled, with Br)", "on_the_relaxed_bare_face": "each element's outermost atom lies at a depth of 0.0 Å for Br and 1.7 Å for Pb", "hse06_gap_eV": 3.39, "r2scan_rvv10_gap_without_spin_orbit_coupling_eV": 3.55, "spin_orbit_coupling_included": true, "bare_ionisation_energy_eV": 7.82, "bare_electron_affinity_eV": 4.43}, "film": {"formula": "Hf2Si", "space_group": "I4/mcm", "lattice_lengths_A": [6.538, 6.538, 5.157], "face": "(001)", "cells_in_the_ending": 1, "outer_planes_before_relaxing": "Hf₄, Si₂ at 1.3 Å, Hf₄ at 2.6 Å", "on_the_relaxed_bare_face": "each element's outermost atom lies at a depth of 0.0 Å for Hf and 1.1 Å for Si", "note": "The lattice lengths are the unstrained crystal's, and the bare levels the strained film's.", "bare_work_function_eV": null}, "fit": "2 cells of Hf₂Si(001) on 2 of PbBr₂(100), with [1-10] along [010], in 90.6 Å² and 120 atoms; the film is strained by +3.5% and +2.4% in the plane and −1.4% along its normal", "values": {"electron_barrier_eV": 1.09, "hole_barrier_eV": 2.3, "work_of_separation_J_per_m2": 1.69, "shortest_distance_across_A": 2.65, "interface_dipole_eV": null}, "standard_errors": {}, "definitions": {"electron_barrier_eV": "The substrate's conduction edge less the Fermi level.", "hole_barrier_eV": "The Fermi level less the substrate's valence edge.", "work_of_separation_J_per_m2": "The energy to part the interface into two relaxed slabs, with the film still strained.", "shortest_distance_across_A": "The shortest distance between an atom of the substrate and one of the film.", "interface_dipole_eV": "How far joining raises the film's levels against the substrate's, from where a common vacuum level puts them."}, "search": ["the learned potential PET-MAD, with D3's dispersion, relaxed 48 placings of 6 pairs of endings, and has a work of separation of 1.61 J/m² for this one", "PbBr₂ ends, before relaxing and in one cell of its face, in Br, Br at 1.3 Å, Pb₂ at 2.1 Å (the cut goes through a plane of Br₂, and leaves it partly filled, with Br)", "Hf₂Si ends, before relaxing and in one cell of its face, in Hf₄, Si₂ at 1.3 Å, Hf₄ at 2.6 Å"], "other_endings": null, "bonding": "shortest distance across 2.65 Å (Hf–Br, the film's atom first); contacts within 1.17 times their covalent radii and 0.7 Å of both atoms' shortest: Hf–Br 11.0 per nm² at 2.65–3.02 Å, Hf–Pb 3.3 per nm² at 2.97–3.37 Å", "structure": {"cell_A": [[9.463, 0.0, 0.0], [0.0, 9.574, 0.0], [0.0, 0.0, 48.0]], "symbols": "Br Br Pb Pb Br Br Br Br Pb Pb Br Br Br Br Pb Pb Br Br Br Br Pb Pb Br Br Br Br Pb Pb Br Br Br Br Pb Pb Br Br Br Br Pb Pb Br Br Br Br Pb Pb Br Br Br Br Pb Pb Br Br Br Br Pb Pb Br Br Si Si Hf Hf Hf Hf Si Si Hf Hf Hf Hf Si Si Hf Hf Hf Hf Si Si Hf Hf Hf Hf Si Si Hf Hf Hf Hf Si Si Hf Hf Hf Hf Si Si Hf Hf Hf Hf Si Si Hf Hf Hf Hf Si Si Hf Hf Hf Hf Si Si Hf Hf Hf Hf", "substrate_atoms": 60, "positions_from_the_learned_potential_A": [[3.58, 6.45, 7.14], [1.19, 9.35, 8.05], [1.25, 6.34, 8.91], [3.55, 1.09, 9.47], [3.55, 4.07, 9.87], [3.54, 8.07, 10.98], [1.18, 1.62, 11.44], [1.18, 5.55, 12.32], [1.18, 8.7, 13.06], [3.55, 3.92, 13.32], [3.55, 0.75, 14.05], [3.55, 6.34, 15.05], [1.18, 3.23, 15.33], [1.18, 8.82, 16.33], [1.18, 5.66, 17.07], [3.55, 0.87, 17.32], [3.55, 4.04, 18.06], [3.55, 8.02, 19.05], [1.18, 1.55, 19.34], [1.18, 5.54, 20.34], [1.18, 8.7, 21.07], [3.55, 3.92, 21.33], [3.55, 0.72, 22.04], [3.54, 6.47, 22.8], [1.33, 3.29, 23.75], [1.18, 9.07, 24.8], [3.04, 6.78, 27.18], [3.85, 1.35, 24.79], [5.03, 2.93, 27.5], [1.88, 1.68, 27.72], [8.31, 6.45, 7.14], [5.93, 9.35, 8.05], [5.98, 6.34, 8.91], [8.28, 1.09, 9.47], [8.28, 4.07, 9.87], [8.28, 8.07, 10.98], [5.92, 1.62, 11.44], [5.92, 5.55, 12.32], [5.91, 8.7, 13.06], [8.28, 3.92, 13.32], [8.28, 0.75, 14.05], [8.28, 6.34, 15.05], [5.91, 3.23, 15.33], [5.91, 8.82, 16.33], [5.91, 5.66, 17.07], [8.28, 0.87, 17.32], [8.28, 4.04, 18.06], [8.28, 8.02, 19.05], [5.91, 1.55, 19.34], [5.91, 5.54, 20.34], [5.91, 8.7, 21.07], [8.28, 3.92, 21.33], [8.28, 0.75, 22.06], [8.25, 6.27, 22.95], [5.76, 3.26, 23.66], [6.03, 9.06, 24.86], [6.13, 6.38, 26.78], [8.72, 1.5, 24.75], [8.64, 3.83, 27.52], [7.78, 0.43, 27.76], [5.41, 4.24, 40.86], [5.42, 9.02, 40.86], [3.05, 3.44, 39.74], [7.78, 5.02, 39.75], [6.17, 1.84, 39.75], [4.65, 6.63, 39.75], [5.41, 9.02, 38.45], [5.41, 4.23, 38.45], [7.78, 3.32, 37.21], [3.05, 5.14, 37.21], [6.3, 6.63, 37.21], [4.52, 1.84, 37.21], [5.41, 4.23, 35.92], [5.41, 9.02, 35.92], [3.05, 3.33, 34.65], [7.78, 5.14, 34.65], [6.3, 1.84, 34.65], [4.53, 6.63, 34.65], [5.41, 9.03, 33.38], [5.42, 4.22, 33.36], [7.79, 3.32, 32.05], [3.06, 5.13, 32.12], [6.32, 6.63, 32.13], [4.5, 1.85, 32.06], [5.42, 4.24, 30.83], [5.41, 9.04, 30.83], [3.1, 3.44, 29.59], [7.75, 5.15, 29.66], [6.21, 1.8, 29.67], [4.63, 6.67, 29.7], [0.68, 9.02, 40.86], [0.68, 4.23, 40.86], [7.78, 8.22, 39.74], [3.05, 0.24, 39.75], [1.44, 6.63, 39.75], [9.38, 1.84, 39.75], [0.68, 4.24, 38.45], [0.68, 9.02, 38.45], [3.05, 8.11, 37.21], [7.78, 0.36, 37.21], [1.57, 1.84, 37.21], [9.25, 6.63, 37.21], [0.68, 9.02, 35.92], [0.68, 4.23, 35.92], [7.78, 8.11, 34.65], [3.05, 0.35, 34.65], [1.56, 6.63, 34.65], [9.26, 1.84, 34.65], [0.69, 4.22, 33.36], [0.67, 9.03, 33.37], [3.04, 8.12, 32.14], [7.78, 0.37, 32.1], [1.57, 1.84, 32.08], [9.26, 6.63, 32.09], [0.65, 9.05, 30.78], [0.73, 4.22, 30.8], [7.71, 8.11, 29.68], [3.01, 0.14, 29.67], [1.57, 6.65, 29.71], [9.3, 1.91, 29.62]], "relaxed_positions_A": [[3.58, 6.45, 7.14], [1.19, 9.35, 8.05], [1.25, 6.34, 8.91], [3.55, 1.09, 9.47], [3.55, 4.07, 9.87], [3.54, 8.07, 10.98], [1.18, 1.62, 11.44], [1.18, 5.55, 12.32], [1.18, 8.7, 13.06], [3.55, 3.92, 13.32], [3.55, 0.75, 14.05], [3.55, 6.34, 15.05], [1.18, 3.23, 15.33], [1.18, 8.82, 16.33], [1.18, 5.66, 17.07], [3.55, 0.87, 17.32], [3.55, 4.04, 18.06], [3.55, 8.02, 19.05], [1.18, 1.55, 19.34], [1.18, 5.54, 20.34], [1.18, 8.7, 21.07], [3.55, 3.92, 21.33], [3.54, 0.72, 22.0], [3.54, 6.54, 22.72], [1.27, 3.26, 23.65], [1.11, 9.05, 24.77], [3.15, 6.67, 27.11], [3.8, 1.35, 24.76], [5.01, 2.78, 27.45], [1.85, 1.76, 27.67], [8.31, 6.45, 7.14], [5.93, 9.35, 8.05], [5.98, 6.34, 8.91], [8.28, 1.09, 9.47], [8.28, 4.07, 9.87], [8.28, 8.07, 10.98], [5.92, 1.62, 11.44], [5.92, 5.55, 12.32], [5.91, 8.7, 13.06], [8.28, 3.92, 13.32], [8.28, 0.75, 14.05], [8.28, 6.34, 15.05], [5.91, 3.23, 15.33], [5.91, 8.82, 16.33], [5.91, 5.66, 17.07], [8.28, 0.87, 17.32], [8.28, 4.04, 18.06], [8.28, 8.02, 19.05], [5.91, 1.55, 19.34], [5.91, 5.54, 20.34], [5.91, 8.7, 21.07], [8.28, 3.92, 21.33], [8.26, 0.75, 22.05], [8.23, 6.32, 22.9], [5.72, 3.27, 23.62], [6.02, 9.08, 24.8], [6.31, 6.52, 26.78], [8.65, 1.49, 24.74], [8.49, 3.87, 27.45], [7.86, 0.44, 27.72], [5.46, 4.27, 40.84], [5.47, 9.06, 40.84], [3.1, 3.47, 39.72], [7.83, 5.06, 39.72], [6.23, 1.88, 39.73], [4.7, 6.66, 39.73], [5.46, 9.06, 38.43], [5.46, 4.27, 38.43], [7.83, 3.36, 37.19], [3.1, 5.18, 37.18], [6.35, 6.66, 37.18], [4.58, 1.88, 37.18], [5.47, 4.27, 35.9], [5.46, 9.06, 35.9], [3.1, 3.36, 34.63], [7.83, 5.17, 34.62], [6.35, 1.88, 34.63], [4.58, 6.67, 34.62], [5.47, 9.07, 33.37], [5.47, 4.26, 33.35], [7.84, 3.35, 32.03], [3.11, 5.16, 32.08], [6.37, 6.67, 32.1], [4.57, 1.88, 32.03], [5.47, 4.28, 30.77], [5.45, 9.08, 30.77], [3.15, 3.47, 29.54], [7.8, 5.18, 29.65], [6.31, 1.85, 29.62], [4.63, 6.69, 29.7], [0.73, 9.06, 40.84], [0.74, 4.27, 40.84], [7.83, 8.26, 39.72], [3.1, 0.27, 39.72], [1.49, 6.66, 39.73], [9.43, 1.88, 39.73], [0.73, 4.27, 38.43], [0.73, 9.06, 38.43], [3.1, 8.14, 37.19], [7.83, 0.39, 37.18], [1.62, 1.88, 37.18], [9.31, 6.66, 37.18], [0.73, 9.06, 35.9], [0.73, 4.27, 35.9], [7.83, 8.15, 34.63], [3.1, 0.38, 34.62], [1.62, 6.66, 34.63], [9.31, 1.88, 34.62], [0.74, 4.26, 33.35], [0.73, 9.06, 33.35], [3.09, 8.16, 32.09], [7.83, 0.39, 32.05], [1.62, 1.87, 32.05], [9.31, 6.66, 32.04], [0.71, 9.07, 30.72], [0.78, 4.26, 30.74], [7.74, 8.14, 29.66], [3.06, 0.22, 29.62], [1.7, 6.66, 29.7], [9.35, 1.93, 29.6]], "largest_force_eV_per_A": 0.06}, "notes_on_the_results": {"warnings": ["PbBr₂'s bare levels, and so the dipole, are those of its partly filled plane, and may be far from a real surface's. So may the line-up, where the crystals hardly bond.", "The joined cell has rearranged, moving an atom of Pb in PbBr₂ by 3.0 Å, and another search could end elsewhere.", "The crystals have begun to react or mix, and the values include that. These atoms have lost at least half of their shortest bonds to their own crystal, and are bonded to the other: 2 Pb of PbBr₂ (from Br to Hf) and 1 Br of PbBr₂ (from Pb to Hf).", "Alone, the slab of PbBr₂ has rearranged, moving an atom of Br by 3.8 Å. Its bare levels are that slab's, and the work is measured against it.", "The comparison with measurements had no search of the whole zone, and took every spin–orbit shift from r²SCAN, so it doesn't test how the edges of PbBr₂ are found here."], "why_null": "Values of bare_work_function_eV, interface_dipole_eV and other_endings that aren't known to be sound are left out."}, "run_times": ["structure search with the learned potential PET-MAD and D3 (120 atoms): 375 s on 16 vCPUs (AMD EPYC).", "r²SCAN+rVV10 potentials and edges of a bulk crystal in our DFT code (12 atoms): 5 s on 16 vCPUs (AMD EPYC).", "HSE06 band edges of a bulk crystal in our DFT code (12 atoms): 11 s on 16 vCPUs (AMD EPYC).", "r²SCAN+rVV10 relaxation of a slab in our DFT code, 7 runs (60 to 120 atoms): 22 to 625 s each on 16 vCPUs (AMD EPYC, Intel Xeon).", "r²SCAN+rVV10 single point of a slab in our DFT code, 7 runs (60 to 120 atoms): 38 to 499 s each on 16 vCPUs (AMD EPYC, Intel Xeon).", "HSE06 band edges of PbBr₂, at listed points and over the zone, in our DFT code (12 atoms): 16 s on 16 vCPUs (AMD EPYC).", "HSE06 band edges of PbBr₂ over the zone, without and with spin–orbit coupling, each started from r²SCAN, in our DFT code (12 atoms): 86 s on 16 vCPUs (Intel Xeon)."]}